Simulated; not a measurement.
{"material": "F-43m AlAs(100) on C2/c NdB₃O₆(10-1)", "family": "junctions of semiconductors and insulators", "design": {"substrate": "NdB3O6", "film": "AlAs", "fit": 1}, "method": "One abrupt interface between two stoichiometric slabs in vacuum, at 0 K, with the film strained to the substrate. Indices are on the axes of each space group's standard setting. Each crystal was relaxed beforehand in r²SCAN+rVV10 in VASP. The learned potential PET-MAD ranked its faces and endings, and with D3 chose the arrangement, and but for magnetic metals and some other magnets set the film's thinning and inner displacements and each slab's far face, which DFT holds as they are. r²SCAN+rVV10 in our DFT code (PAW, 480 eV, dipole correction) relaxed up to 6 Å on each side of the interface, and the same atoms of each slab alone, for up to three pairs of endings. The values are those of the pair with the highest work of separation less the cost of its two cuts, which is the potential's less what the bare slabs gain in DFT. Band edges are those of the unstrained bulk crystals in HSE06, plus any spin–orbit shift from r²SCAN in VASP, lined up by the atoms' potentials in each slab's middle, and followed to the interface along any field there.", "check_against_measurements": {"summary": "The valence offsets were compared with published measurements on 103 pairs, whatever face was measured, and the conduction offsets on 40, many of them derived from measured gaps. They were 0.91 and 0.93 eV off (root mean square). Half of the valence offsets were within 0.38 eV, but 19 missed by over 1 eV, and the worst by 3.9 eV. Sorted afterwards, those with a face that is said to be made neutral by a partly filled plane, or with a warning of a field, did no better than predicting no change, and those with a gap of over 6 eV were about 1.2 eV off. The work and the dipole are unchecked. About a fifth of the library was added after this comparison: most of its magnets, ordered alloys and semimetals, every crystal of over 24 atoms, and those with Pr, Nd or a noble gas.", "properties": {"valence offset": {"bar": "missed, with a mean error in a change of 0.92 eV, against a bar of 0.35 and 1.76 for predicting no change", "least_change_taken_as_resolved": "0.95 eV"}, "conduction offset": {"bar": "missed, with a mean error in a change of 0.70 eV, against a bar of 0.35 and 1.42 for predicting no change", "least_change_taken_as_resolved": "0.95 eV"}}}, "known_limit": "Our DFT code often warns that a k-mesh, which is shifted off Γ, lacks the crystal's symmetry. For 107 bulk crystals with that warning, the HSE06 gaps were within 0.1 eV of VASP's. Its effect on the slabs is untested.", "warnings": ["The 4f electrons of Nd are held in the core, as for a trivalent atom, by pslibrary's PAW files with an added f projector that was set by agreement with VASP.", "In real NdB₃O₆, 4f levels can lie inside this gap, which may then be narrower by half an eV or more, and neither code has them.", "Nothing tests how far the two crystals would react in time, or whether this interface could be grown. Other faces, endings or oxygen contents can give very different values."], "caution": "Some of these results are doubtful; see the notes after them.", "substrate": {"formula": "NdB3O6", "space_group": "C2/c", "lattice_lengths_A": [9.736, 8.083, 6.314], "face": "(10-1)", "cells_in_the_ending": 1, "outer_planes_before_relaxing": "B₂O₄, O₂ at 0.6 Å, Nd₂B₂ at 0.9 Å, O₂ at 1.2 Å", "on_the_relaxed_bare_face": "each element's outermost atom lies at a depth of 0.0 Å for O, 0.1 Å for B and 0.9 Å for Nd", "hse06_gap_eV": 7.45, "r2scan_rvv10_gap_without_spin_orbit_coupling_eV": 6.28, "spin_orbit_coupling_included": true, "bare_ionisation_energy_eV": 7.73, "bare_electron_affinity_eV": 0.28}, "film": {"formula": "AlAs", "space_group": "F-43m", "lattice_lengths_A": [5.667, 5.667, 5.667], "face": "(100)", "cells_in_the_ending": 2, "outer_planes_before_relaxing": "Al, As₂ at 1.4 Å, Al₂ at 2.8 Å", "on_the_relaxed_bare_face": "each element's outermost atom lies at a depth of 0.0 Å for As and 0.0 Å for Al", "note": "The lattice lengths are the unstrained crystal's, and the bare levels the strained film's.", "hse06_gap_eV": 1.98, "r2scan_rvv10_gap_without_spin_orbit_coupling_eV": 1.76, "spin_orbit_coupling_included": true, "bare_ionisation_energy_eV": 5.63, "bare_electron_affinity_eV": 3.65}, "fit": "4 cells of AlAs(100) on 1 of NdB₃O₆(10-1), with [01-1] along [101], in 63.7 Å² and 176 atoms; the film is strained by +0.9% and −1.6% in the plane and +0.4% along its normal", "values": {"valence_offset_eV": 3.92, "conduction_offset_eV": -1.54, "work_of_separation_J_per_m2": 0.72, "shortest_distance_across_A": 1.86, "interface_dipole_eV": 1.82, "alignment": "straddling (type I), with the lower conduction edge in AlAs and the higher valence edge in AlAs"}, "standard_errors": {}, "definitions": {"valence_offset_eV": "The film's valence edge less the substrate's.", "conduction_offset_eV": "The film's conduction edge less the substrate's.", "work_of_separation_J_per_m2": "The energy to part the interface into two relaxed slabs, with the film still strained.", "shortest_distance_across_A": "The shortest distance between an atom of the substrate and one of the film.", "interface_dipole_eV": "How far joining raises the film's levels against the substrate's, from where a common vacuum level puts them."}, "search": ["the learned potential PET-MAD, with D3's dispersion, relaxed 32 placings of 2 pairs of endings, and has a work of separation of 0.77 J/m² for this one", "NdB₃O₆ ends, before relaxing and in one cell of its face, in B₂O₄, O₂ at 0.6 Å, Nd₂B₂ at 0.9 Å, O₂ at 1.2 Å", "AlAs(100) is made neutral by a partly filled outer plane, and ends, before relaxing and in 2 cells of its face, in Al, As₂ at 1.4 Å, Al₂ at 2.8 Å", "the potential has no spin, and was given La in place of Nd"], "other_endings": ["in the same DFT with AlAs ending in As, Al₂ at 1.4 Å, As₂ at 2.8 Å, which ranks 0.72 J/m² behind: valence offset +0.99 eV, conduction offset −4.48 eV, dipole −0.09 eV and work of separation 0.31 J/m², with a bare ionisation energy of 6.65 eV for AlAs and As–O nearest across (its joined cell's furthest atom, of Al, moved 0.62 Å; less sure, for a field in a slab and states deep in a bare slab's gap)"], "bonding": "shortest distance across 1.86 Å (Al–O, the film's atom first); contacts within 1.17 times their covalent radii and 0.7 Å of both atoms' shortest: Al–O 3.1 per nm² at 1.86–1.92 Å, As–Nd 3.1 per nm² at 3.25–3.26 Å", "structure": {"cell_A": [[7.883, 0.0, 0.0], [0.0, 8.082, 0.0], [0.0, 0.0, 51.2]], "symbols": "O O O O B B O O Nd Nd B B O O B B O O O O O O O O B B O O Nd Nd B B O O B B O O O O O O O O B B O O Nd Nd B B O O B B O O O O O O O O B B O O Nd Nd B B O O B B O O O O O O O O B B O O Nd Nd B B O O B B O O O O O O O O B B O O Nd Nd B B O O B B O O O O Al As As Al Al As As Al Al As As Al Al As As Al Al As As Al Al As As Al Al As As Al Al As As Al Al As As Al Al As As Al Al As As Al Al As As Al Al As As Al Al As As Al", "substrate_atoms": 120, "positions_from_the_learned_potential_A": [[3.42, 3.25, 6.83], [7.36, 0.78, 6.83], [5.7, 2.52, 6.8], [1.75, 1.52, 6.8], [4.79, 3.52, 6.9], [0.85, 0.52, 6.9], [1.14, 7.27, 7.06], [5.07, 4.85, 7.05], [2.7, 5.58, 7.7], [6.64, 6.54, 7.7], [2.64, 2.27, 7.61], [6.58, 1.77, 7.61], [0.3, 4.73, 7.84], [4.25, 7.38, 7.84], [4.46, 0.55, 8.28], [0.52, 3.49, 8.28], [3.51, 1.51, 8.51], [7.45, 2.53, 8.52], [5.8, 0.88, 8.58], [1.86, 3.16, 8.58], [7.64, 7.17, 9.99], [3.7, 4.95, 10.0], [2.05, 6.54, 10.02], [5.99, 5.58, 10.02], [1.1, 7.53, 10.23], [5.04, 4.6, 10.23], [5.28, 3.35, 10.59], [1.33, 0.69, 10.58], [6.85, 1.59, 10.84], [2.9, 2.45, 10.84], [6.86, 6.3, 10.93], [2.92, 5.82, 10.93], [4.49, 0.69, 11.2], [0.55, 3.35, 11.2], [0.79, 4.59, 11.6], [4.73, 7.54, 11.6], [7.72, 5.56, 11.82], [3.78, 6.56, 11.82], [2.14, 4.93, 11.84], [6.08, 7.19, 11.84], [3.91, 3.15, 13.16], [7.85, 0.89, 13.16], [6.21, 2.52, 13.19], [2.27, 1.52, 13.19], [5.26, 3.51, 13.38], [1.32, 0.54, 13.38], [1.55, 7.36, 13.75], [5.49, 4.76, 13.75], [3.14, 5.63, 14.08], [7.08, 6.49, 14.08], [3.14, 2.26, 14.08], [7.08, 1.78, 14.08], [0.79, 4.76, 14.4], [4.73, 7.36, 14.4], [4.96, 0.54, 14.77], [1.02, 3.51, 14.77], [4.01, 1.52, 14.97], [0.07, 2.52, 14.97], [6.31, 0.89, 14.99], [2.37, 3.15, 14.99], [0.2, 7.19, 16.31], [4.14, 4.93, 16.31], [2.5, 6.56, 16.34], [6.44, 5.56, 16.34], [1.55, 7.55, 16.53], [5.49, 4.58, 16.53], [5.72, 3.32, 16.9], [1.78, 0.72, 16.9], [7.31, 1.59, 17.23], [3.37, 2.45, 17.23], [7.31, 6.3, 17.23], [3.37, 5.82, 17.23], [4.96, 0.72, 17.55], [1.02, 3.32, 17.55], [1.25, 4.58, 17.92], [5.19, 7.55, 17.92], [0.3, 5.56, 18.11], [4.24, 6.56, 18.11], [2.6, 4.93, 18.14], [6.54, 7.19, 18.14], [4.34, 3.15, 19.69], [0.39, 0.88, 19.74], [6.62, 2.47, 19.69], [2.69, 1.55, 19.67], [5.7, 3.48, 19.85], [1.75, 0.55, 19.85], [2.02, 7.36, 20.08], [5.98, 4.75, 20.1], [3.62, 5.66, 20.42], [7.55, 6.49, 20.44], [3.56, 2.26, 20.57], [7.49, 1.79, 20.61], [1.26, 4.73, 20.73], [5.22, 7.45, 20.68], [5.4, 0.57, 21.21], [1.44, 3.51, 21.21], [4.4, 1.49, 21.49], [0.45, 2.58, 21.49], [6.7, 0.95, 21.58], [2.77, 3.13, 21.5], [0.77, 7.11, 22.73], [4.7, 5.02, 22.68], [3.11, 6.75, 22.75], [7.03, 5.46, 22.92], [2.05, 7.59, 23.04], [5.97, 4.61, 23.12], [6.05, 3.37, 23.65], [2.15, 0.74, 23.56], [7.73, 1.71, 23.88], [3.67, 2.54, 23.76], [7.79, 6.41, 23.67], [3.92, 5.9, 23.6], [5.29, 0.8, 24.95], [1.33, 3.46, 24.14], [1.73, 4.71, 24.37], [5.65, 7.57, 24.62], [0.83, 5.76, 24.72], [4.78, 6.58, 24.48], [3.07, 4.94, 24.33], [7.01, 7.43, 24.36], [3.09, 4.19, 44.19], [3.08, 6.48, 44.4], [7.03, 5.94, 44.4], [5.05, 6.2, 42.91], [1.11, 6.2, 42.91], [1.12, 4.18, 41.47], [1.1, 0.14, 41.47], [3.08, 4.19, 40.03], [3.08, 0.14, 40.03], [3.08, 6.21, 38.63], [7.02, 6.21, 38.63], [1.11, 2.17, 37.19], [1.11, 6.21, 37.19], [1.11, 4.19, 35.78], [1.11, 0.14, 35.78], [3.08, 4.19, 34.34], [3.08, 0.14, 34.34], [3.08, 6.21, 32.94], [7.02, 6.21, 32.94], [1.11, 2.19, 31.51], [1.12, 6.19, 31.49], [1.14, 4.17, 30.09], [1.14, 0.17, 30.16], [7.07, 0.14, 28.72], [7.03, 4.17, 28.65], [3.18, 6.24, 27.24], [6.64, 6.24, 27.37], [0.93, 6.19, 26.56], [7.03, 0.15, 44.19], [7.03, 2.44, 44.4], [3.08, 1.9, 44.4], [1.11, 2.16, 42.91], [5.05, 2.16, 42.91], [5.07, 0.14, 41.47], [5.04, 4.18, 41.47], [7.02, 0.14, 40.03], [7.02, 4.19, 40.03], [7.02, 2.17, 38.63], [3.08, 2.17, 38.63], [5.05, 6.21, 37.19], [5.05, 2.17, 37.19], [5.05, 0.14, 35.78], [5.05, 4.19, 35.78], [7.02, 0.14, 34.34], [7.02, 4.19, 34.34], [7.02, 2.17, 32.94], [3.08, 2.17, 32.94], [5.05, 6.21, 31.46], [5.04, 2.17, 31.5], [5.03, 0.18, 30.1], [5.04, 4.16, 30.09], [3.1, 4.18, 28.58], [3.04, 0.15, 28.62], [7.4, 2.14, 27.2], [2.95, 2.16, 27.06], [5.2, 1.56, 26.62]], "relaxed_positions_A": [[3.42, 3.25, 6.83], [7.36, 0.78, 6.83], [5.7, 2.52, 6.8], [1.75, 1.52, 6.8], [4.79, 3.52, 6.9], [0.85, 0.52, 6.9], [1.14, 7.27, 7.06], [5.07, 4.85, 7.05], [2.7, 5.58, 7.7], [6.64, 6.54, 7.7], [2.64, 2.27, 7.61], [6.58, 1.77, 7.61], [0.3, 4.73, 7.84], [4.25, 7.38, 7.84], [4.46, 0.55, 8.28], [0.52, 3.49, 8.28], [3.51, 1.51, 8.51], [7.45, 2.53, 8.52], [5.8, 0.88, 8.58], [1.86, 3.16, 8.58], [7.64, 7.17, 9.99], [3.7, 4.95, 10.0], [2.05, 6.54, 10.02], [5.99, 5.58, 10.02], [1.1, 7.53, 10.23], [5.04, 4.6, 10.23], [5.28, 3.35, 10.59], [1.33, 0.69, 10.58], [6.85, 1.59, 10.84], [2.9, 2.45, 10.84], [6.86, 6.3, 10.93], [2.92, 5.82, 10.93], [4.49, 0.69, 11.2], [0.55, 3.35, 11.2], [0.79, 4.59, 11.6], [4.73, 7.54, 11.6], [7.72, 5.56, 11.82], [3.78, 6.56, 11.82], [2.14, 4.93, 11.84], [6.08, 7.19, 11.84], [3.91, 3.15, 13.16], [7.85, 0.89, 13.16], [6.21, 2.52, 13.19], [2.27, 1.52, 13.19], [5.26, 3.51, 13.38], [1.32, 0.54, 13.38], [1.55, 7.36, 13.75], [5.49, 4.76, 13.75], [3.14, 5.63, 14.08], [7.08, 6.49, 14.08], [3.14, 2.26, 14.08], [7.08, 1.78, 14.08], [0.79, 4.76, 14.4], [4.73, 7.36, 14.4], [4.96, 0.54, 14.77], [1.02, 3.51, 14.77], [4.01, 1.52, 14.97], [0.07, 2.52, 14.97], [6.31, 0.89, 14.99], [2.37, 3.15, 14.99], [0.2, 7.19, 16.31], [4.14, 4.93, 16.31], [2.5, 6.56, 16.34], [6.44, 5.56, 16.34], [1.55, 7.55, 16.53], [5.49, 4.58, 16.53], [5.72, 3.32, 16.9], [1.78, 0.72, 16.9], [7.31, 1.59, 17.23], [3.37, 2.45, 17.23], [7.31, 6.3, 17.23], [3.37, 5.82, 17.23], [4.96, 0.72, 17.55], [1.02, 3.32, 17.55], [1.25, 4.58, 17.92], [5.19, 7.55, 17.92], [0.3, 5.56, 18.11], [4.24, 6.56, 18.11], [2.6, 4.93, 18.14], [6.54, 7.19, 18.14], [4.32, 3.15, 19.57], [0.37, 0.88, 19.6], [6.6, 2.47, 19.55], [2.68, 1.54, 19.54], [5.68, 3.49, 19.71], [1.73, 0.54, 19.71], [1.99, 7.34, 19.94], [5.95, 4.76, 19.96], [3.61, 5.67, 20.34], [7.55, 6.46, 20.36], [3.54, 2.25, 20.46], [7.48, 1.79, 20.49], [1.28, 4.74, 20.63], [5.24, 7.42, 20.6], [5.39, 0.56, 21.1], [1.43, 3.51, 21.1], [4.38, 1.47, 21.37], [0.43, 2.59, 21.36], [6.7, 0.96, 21.46], [2.75, 3.1, 21.39], [0.75, 7.05, 22.47], [4.68, 5.06, 22.44], [3.08, 6.77, 22.54], [7.01, 5.44, 22.72], [2.0, 7.58, 22.82], [5.92, 4.6, 22.9], [5.96, 3.36, 23.42], [2.05, 0.73, 23.34], [7.66, 1.76, 23.71], [3.61, 2.5, 23.62], [7.78, 6.39, 23.46], [3.9, 5.91, 23.39], [5.3, 0.83, 24.68], [1.32, 3.45, 23.91], [1.73, 4.7, 24.15], [5.66, 7.58, 24.39], [0.84, 5.76, 24.49], [4.79, 6.6, 24.25], [3.08, 4.91, 24.11], [7.02, 7.46, 24.11], [3.09, 4.23, 43.95], [3.09, 6.52, 44.16], [7.03, 5.99, 44.17], [5.06, 6.25, 42.67], [1.12, 6.25, 42.67], [1.13, 4.23, 41.24], [1.1, 0.19, 41.24], [3.09, 4.23, 39.8], [3.09, 0.19, 39.8], [3.09, 6.25, 38.39], [7.03, 6.25, 38.39], [1.12, 2.21, 36.95], [1.12, 6.25, 36.95], [1.12, 4.23, 35.55], [1.12, 0.19, 35.55], [3.09, 4.23, 34.11], [3.09, 0.19, 34.11], [3.09, 6.25, 32.7], [7.03, 6.25, 32.7], [1.12, 2.24, 31.27], [1.13, 6.23, 31.25], [1.14, 4.22, 29.82], [1.15, 0.21, 29.92], [7.08, 0.15, 28.48], [7.02, 4.21, 28.4], [3.21, 6.29, 26.94], [6.62, 6.27, 27.07], [0.94, 6.26, 26.34], [7.03, 0.19, 43.95], [7.03, 2.48, 44.16], [3.09, 1.95, 44.17], [1.12, 2.21, 42.67], [5.06, 2.21, 42.67], [5.07, 0.19, 41.24], [5.04, 4.23, 41.24], [7.03, 0.19, 39.8], [7.03, 4.23, 39.8], [7.03, 2.21, 38.39], [3.09, 2.21, 38.39], [5.06, 6.25, 36.95], [5.06, 2.21, 36.95], [5.06, 0.19, 35.55], [5.06, 4.23, 35.55], [7.03, 0.19, 34.11], [7.03, 4.23, 34.11], [7.03, 2.21, 32.7], [3.09, 2.21, 32.7], [5.06, 6.25, 31.23], [5.05, 2.21, 31.27], [5.04, 0.22, 29.84], [5.04, 4.2, 29.83], [3.1, 4.24, 28.33], [3.04, 0.17, 28.38], [7.43, 2.16, 26.93], [2.99, 2.2, 26.8], [5.24, 1.56, 26.4]], "largest_force_eV_per_A": 0.043}, "notes_on_the_results": {"warnings": ["The slab of NdB₃O₆ carries a field, by which its levels are put 0.13 eV higher at the interface than in its middle. The values are less sure for that.", "AlAs's bare levels, and so the dipole, are those of its partly filled plane, and may be far from a real surface's. So may the line-up, where the crystals hardly bond.", "Alone, the slab of AlAs has rearranged, moving an atom of Al by 1.4 Å. Its bare levels are that slab's, and the work is measured against it."]}, "run_times": ["structure search with the learned potential PET-MAD and D3 (176 atoms): 835 s on 16 vCPUs (AMD EPYC).", "r²SCAN+rVV10 potentials and edges of a bulk crystal in our DFT code, 2 runs (2 to 20 atoms): 4 to 10 s each on 16 vCPUs (AMD EPYC).", "HSE06 band edges of a bulk crystal in our DFT code (20 atoms): 57 s on 16 vCPUs (AMD EPYC).", "HSE06 band edges of a bulk crystal in our DFT code (2 atoms): 6 s on 16 vCPUs (AMD EPYC).", "r²SCAN+rVV10 relaxation of a slab in our DFT code, 5 runs (56 to 176 atoms): 32 to 653 s each on 16 vCPUs (AMD EPYC, Intel Xeon).", "r²SCAN+rVV10 single point of a slab in our DFT code, 5 runs (56 to 176 atoms): 36 to 320 s each on 16 vCPUs (AMD EPYC)."]}